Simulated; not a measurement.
{"formula": "Ba2LaF7", "space_group": "P2_1/c", "property": "effective masses", "method": {"name": "r²SCAN without spin–orbit coupling or phonons, as the bare bands' conductivity masses, averaged over each edge's carriers at 300 K", "program": "The DFT code and BoltzTraP2 26.3.1"}, "notes": ["A carrier's mass is the harmonic mean over directions.", "The distance to the next band is the least at one k-point, among the states within 0.1 eV of the edge.", "A density-of-states mass gives the effective density of states at 300 K, and can lie under the conductivity mass where a band isn't parabolic.", "Values are capped at 50 mₑ. A heavier mass is only rough, and the interpolation's noise can make it far too light.", "The remaining notes are on the crystal's structure and ground state.", "The gap of a halide in r²SCAN is typically 25 to 35% too narrow, by our tests."], "caution": "Some of these results are doubtful; see the notes after them.", "structure": {"cell": {"a": 5.538, "b": 13.332, "c": 8.917, "beta": 90.87}, "sites": [["Ba", "4e", 0.248, 0.0817, 0.3697], ["Ba", "4e", 0.2404, 0.7365, 0.3908], ["La", "4e", 0.2723, 0.0908, 0.8565], ["F", "4e", 0.0155, 0.2628, 0.3598], ["F", "4e", 0.0102, 0.093, 0.63], ["F", "4e", 0.248, 0.5708, 0.2349], ["F", "4e", 0.2506, 0.1596, 0.1033], ["F", "4e", 0.2829, 0.546, 0.5548], ["F", "4e", 0.5053, 0.0933, 0.6267], ["F", "4e", 0.499, 0.7578, 0.1421]], "relaxed_in": "r²SCAN", "starting_structure": "a guess, made by putting other elements into another crystal's structure, and relaxing or resizing it with learned potentials"}, "values": {"electron_mass_mₑ": 23, "electron_masses_by_direction_mₑ": {"along a": 8.3, "along c": "over 50", "along b": "over 50"}, "electron_density_of_states_mass_mₑ": 13, "effective_density_of_conduction_states_at_300_K_per_cm3": 1.2e+21, "conduction_bottom_at": "Γ", "distance_to_the_next_conduction_band_eV": 0.0, "hole_mass_mₑ": 5.0, "hole_masses_by_direction_mₑ": {"at 7° from the normal to the ab plane": 3.6, "along b": 4.8, "at 7° from a": 8.7}, "hole_density_of_states_mass_mₑ": 4.3, "effective_density_of_valence_states_at_300_K_per_cm3": 2.2e+20, "valence_top_at": "Γ", "distance_to_the_next_valence_band_eV": 0.0}, "ground_state": {"method": "r²SCAN", "program": "dft", "energy_above_hull_meV_per_atom": 25, "magnetic_order": "none"}, "notes_on_the_results": {"notes": ["Electrons, whose edge lies at Γ: 8.35 mₑ along a, 170 along c and 300 along b, with a harmonic mean of 23.3. Their density-of-states mass, with all bands and valleys, is 12.8 mₑ. At the edge's own wavevector, the next band lies 0.02 eV higher. Among the states within 0.1 eV of the edge, that vertical distance falls to zero.", "The remaining notes are on the crystal's structure and ground state.", "The crystal's relaxation moved far from the starting structure."], "on_the_method": {"known_error": "We have no test on bands as narrow as its electrons' and holes', whose masses depend strongly on the functional, and whose real carriers often hop as small polarons."}}, "run_times": {"this_property": ["r²SCAN single point with band energies, 5 runs (40 atoms, 16 k-points): from 23 s (bands at 36 k-points) to 1.9 min (bands at 320 k-points) on 16 vCPUs (AMD EPYC), summing to 5.9 min.", "BoltzTraP2, band interpolation and Boltzmann transport (40 atoms, 48 bands, 204 irreducible k-points): 13 s on 4 vCPUs (AMD EPYC).", "Together these used 95 vCPU-minutes."]}}